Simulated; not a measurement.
{"subject": "a clean grain boundary", "material": "TiC (rock salt)", "boundary": "Σ3 (22-1)/(001)[1-10] asymmetric tilt boundary", "method": "Plane-wave PAW DFT in our DFT code, at 0 K, without vibrations or spin–orbit coupling. The cell is a periodic bicrystal of 68 atoms, with two equivalent boundaries about 13 Å apart. r²SCAN relaxed its atoms (to 0.01 eV/Å, from a shaken start in place of the program's test for saddles) and its third vector, with the other two held at r²SCAN's bulk lattice. The boundary's energy is the bicrystal's excess over the perfect crystal, on the same k-points in the plane. The work of separation is the energy to part one boundary into two faces in the same repeat, so it has no plastic work and no larger reconstruction. The faces are as the cut leaves them, and may keep part of the boundary. r²SCAN relaxed the faces on a coarser mesh, and their energy is on the bicrystal's. The values in PBEsol and RPBE are single points on r²SCAN's structures, scaled evenly to each method's own bulk volume. The bicrystal's mesh has 112 k-points, a Gaussian smearing of 0.15 eV is extrapolated to none, and the smooth cutoff's middle is 450 eV in r²SCAN, 450 eV in PBEsol and 450 eV in RPBE. The search for lower electronic states was on for these energies.", "search": "Potentials only proposed the structures. 2,475 trials, many with annealing, varied the grains' slide and the boundary's number of atoms, in repeats of up to 2 coincidence cells, at the crystal's own composition. Most ran on the learned potential NEP89, and the learned potential PET-MAD ranked the best. The first two searches, which were independent, ended on the same energy. r²SCAN relaxed 6 candidates, and this is the lowest that ended soundly, or the simplest within 0.003 J/m² plus 0.7% of it. The cut is the weakest that the potential found among 51 flat and wavy ones.", "lab_check": "Our energies of conducting compounds' boundaries have no lab check, as we found no usable measurement.", "our_tests": "These are of samples from all our crystals. Of 62 boundaries searched again, about three times as long and from other seeds, 4 fell by 3 to 5% in energy and no other by over 1%. In 30, grains 1.7 times as thick changed the energy by 1.3% on average (at most 6.5%), and the excess volume by 0.03 Å (10% of its mean). Relaxing 13 again, with no symmetry and the program's own tolerances and test for saddles, left 12 within 0.5%, while one grain of the other transformed. On six, VASP's r²SCAN was within 3% of our DFT code's in the work of separation, and in the energy within 4%, or 0.003 J/m² for a twin of 0.02.", "doubts": ["Its work of separation is an upper bound, as a larger repeat or a further search may find a weaker cut.", "Some of these results are doubtful; see the notes after them."], "geometry": {"disorientation_deg": 60.0, "lower_grain's_directions": {"x": "[1-10]", "y": "[-1-1-4]"}, "r²SCAN_lattice_constants_A": [4.328, 4.328, 4.328], "in_series": ["the misorientation of the (111) twin, on other planes through [1-10], at 54.7° (the plane's inclination to (111))"]}, "boundary_energy_J_m2": {"r²SCAN": 2.372, "PBEsol": 2.207, "RPBE": 1.965}, "work_of_separation_J_m2": {"r²SCAN": 3.4, "PBEsol": 3.56, "RPBE": 2.73}, "agreement": "The methods agree on the sign of the boundary's energy, and span 17% of r²SCAN's value. The methods agree on the sign of the work of separation, and span 24% of r²SCAN's value.", "r²SCAN_plain_faces": {"about": "r²SCAN relaxed the perfect crystal's slab, 14 Å thick or more and in its smallest repeat, at the flat cut on this plane that the potential found weakest. Where the grains' planes differ, it's the mean of their two slabs. They weren't rebuilt, and here lie well above the faces that the boundary's own cut leaves. The work to those faces is the work of that cleaving less the boundary's energy.", "work_of_cleaving_the_perfect_crystal_J_m2": 6.45, "work_of_separation_to_those_faces_J_m2": 4.08}, "r²SCAN_form": {"about": "A bond joins unlike atoms within 2.7 Å, so any between like atoms go uncounted. An atom is disturbed if its nearest shells, of twelve or more atoms, lie, as a root mean square, over a tenth of the shortest bond from their places in either grain. A hole's radius is the distance from its middle to the nearest nucleus. Counts are for one boundary.", "excess_volume_A3_per_A2": 0.29, "repeat_in_coincidence_cells": 1, "repeat's_area_A2": 28.1, "the_boundary's_plane_is": "no mirror or glide plane", "disturbed_atoms_per_nm2": 64.1, "net_bonds_missing_per_nm2": 7.1, "bonds_cut_in_separation_per_nm2": 17.8, "shortest_distances_A": {"bicrystal": {"C–C": 1.39, "C–Ti": 2.02, "Ti–Ti": 2.89}, "bulk": {"C–C": 3.06, "C–Ti": 2.16, "Ti–Ti": 3.06}}, "roomiest_hole's_radius_A": {"bicrystal": 1.97, "bulk": 1.87}}, "r²SCAN_sites": {"about": "The 12 most disturbed of the boundary's unlike sites, and then the bulk's.", "columns": ["element", "height_over_the_boundary_A", "in_each_repeat", "bonds", "shortest_bond_A", "mean_bond_A", "voronoi_volume_A3", "bader_charge_e"], "rows": [["C", 0.18, 1, 6, 2.15, 2.37, 10.0, -1.24], ["C", 0.38, 1, 5, 2.32, 2.37, 11.0, -1.28], ["C", -0.53, 1, 6, 2.12, 2.45, 10.6, -1.16], ["C", 1.52, 1, 5, 2.04, 2.13, 8.1, -1.3], ["Ti", -0.58, 1, 4, 2.04, 2.06, 11.4, 1.6], ["Ti", 1.19, 1, 7, 2.13, 2.33, 12.4, 1.63], ["Ti", -1.76, 1, 5, 2.09, 2.21, 12.9, 1.54], ["C", 1.46, 1, 6, 2.04, 2.13, 9.6, -1.92], ["Ti", 1.35, 1, 7, 2.12, 2.32, 11.7, 1.66], ["Ti", -1.33, 1, 5, 2.06, 2.1, 10.8, 1.59], ["Ti", 1.57, 1, 7, 2.02, 2.22, 10.4, 1.65], ["C", -2.61, 1, 6, 2.08, 2.13, 9.6, -1.86], ["Ti", "bulk", null, 6, 2.16, 2.16, 10.1, 1.79], ["C", "bulk", null, 6, 2.16, 2.16, 10.1, -1.79]]}, "r²SCAN_other_forms": [{"repeat_in_coincidence_cells": 2, "boundary_energy_J_m2": 2.377, "excess_volume_A3_per_A2": 0.27}, {"repeat_in_coincidence_cells": 1, "boundary_energy_J_m2": 2.379, "excess_volume_A3_per_A2": 0.15}], "r²SCAN_structure": {"about": "The relaxed bicrystal, in Cartesian Å. One boundary lies at z = 12.55, and the other at about 1.", "cell": [[3.06, 0.0, 0.0], [0.0, 9.18, 0.0], [0.0, -3.158, 25.101]], "atoms": ["C 2.30 8.51 0.65", "C 2.30 2.67 0.85", "C 2.30 7.44 1.56", "Ti 2.30 5.32 1.61", "Ti 0.77 2.85 2.35", "Ti 2.30 0.30 2.79", "C 0.77 4.84 2.88", "Ti 0.77 6.89 3.60", "C 2.30 2.27 3.64", "C 0.77 -0.26 4.10", "Ti 2.30 4.33 4.39", "C 2.30 6.41 4.93", "Ti 0.77 1.77 5.04", "Ti 2.30 8.43 5.70", "C 0.77 3.81 5.75", "Ti 0.77 5.88 6.42", "C 2.30 1.25 6.47", "C 0.77 7.93 7.11", "Ti 2.30 3.30 7.15", "C 2.30 5.37 7.83", "Ti 0.77 0.75 7.88", "Ti 2.30 7.41 8.54", "C 0.77 2.77 8.65", "Ti 0.77 4.85 9.19", "C 2.30 0.26 9.48", "C 0.77 6.91 9.94", "Ti 2.30 2.29 9.98", "C 2.30 4.34 10.70", "Ti 0.77 -0.30 10.79", "Ti 2.30 6.33 11.23", "Ti 0.77 3.86 11.97", "C 0.77 1.74 12.02", "C 0.77 6.51 12.73", "C 0.77 0.67 12.93", "Ti 2.30 -0.88 13.74", "Ti 2.30 2.29 13.90", "C 0.77 3.77 14.01", "C 0.77 6.85 14.07", "Ti 2.30 5.30 14.12", "C 2.30 -0.76 15.99", "C 2.30 2.21 16.02", "Ti 0.77 6.88 16.11", "Ti 0.77 3.75 16.14", "C 2.30 5.31 16.14", "Ti 0.77 0.72 16.18", "C 0.77 0.72 18.22", "Ti 2.30 5.31 18.26", "Ti 2.30 -0.82 18.27", "C 0.77 3.77 18.27", "Ti 2.30 2.25 18.28", "C 0.77 6.85 18.28", "C 2.30 -0.82 20.40", "Ti 0.77 3.77 20.41", "C 2.30 2.25 20.41", "Ti 0.77 -2.34 20.41", "Ti 0.77 0.71 20.42", "C 2.30 5.31 20.46", "Ti 2.30 5.30 22.50", "C 0.77 0.71 22.54", "Ti 2.30 2.28 22.54", "Ti 2.30 -0.86 22.57", "C 0.77 3.81 22.66", "C 0.77 -2.40 22.69", "Ti 0.77 0.72 24.56", "C 2.30 -0.83 24.61", "C 2.30 2.25 24.67", "Ti 0.77 3.73 24.78", "Ti 0.77 -2.28 24.94"]}, "notes_on_the_results": {"doubts": ["On average its cut runs about 3 Å to one side of the boundary's plane, so one face may keep most or all of the boundary."]}, "run_times": ["search for the boundary's low forms, on the learned potential NEP89 (in LAMMPS) and the learned potential PET-MAD, 4 runs: 744 to 1,016 s each on 16 vCPUs (AMD EPYC, Intel Xeon).", "r²SCAN relaxation of the bulk, in our DFT code (2 atoms): 14 s on 16 vCPUs (AMD EPYC).", "r²SCAN relaxation of one form of the boundary, with single points of it and of the perfect crystal, in our DFT code, 4 runs (68 to 78 atoms): 305 to 951 s each on 16 vCPUs (Intel Xeon).", "r²SCAN relaxation of one form of the boundary, with single points of it and of the perfect crystal, in our DFT code (148 atoms): 457 s on 32 vCPUs (Intel Xeon).", "r²SCAN relaxation of one form of the boundary, with single points of it and of the perfect crystal, in our DFT code (68 atoms): 19 s on one H100.", "r²SCAN single points of the bicrystal and the perfect crystal, in our DFT code, 3 runs (68 to 148 atoms): 44 to 103 s each on one H100.", "search for the weakest cut, on the learned potential PET-MAD (68 atoms): 69 s on 16 vCPUs (AMD EPYC).", "r²SCAN relaxation and single point of the cleaved cell, in our DFT code, 2 runs (40 to 68 atoms): 34 to 53 s each on one H100.", "PBEsol relaxation of the bulk, in our DFT code (2 atoms): 14 s on 16 vCPUs (AMD EPYC).", "PBEsol single points of the bicrystal and the perfect crystal, in our DFT code (68 atoms): 34 s on one H100.", "PBEsol single point of the cleaved cell, in our DFT code (68 atoms): 18 s on one H100.", "RPBE relaxation of the bulk, in our DFT code (2 atoms): 12 s on 16 vCPUs (AMD EPYC).", "RPBE single points of the bicrystal and the perfect crystal, in our DFT code (68 atoms): 32 s on one H100.", "RPBE single point of the cleaved cell, in our DFT code (68 atoms): 17 s on one H100.", "search for the perfect crystal's weakest flat cut, on the learned potential PET-MAD (40 atoms): 31 s on 8 vCPUs (AMD EPYC).", "r²SCAN relaxation and single point of the cleaved cell, in our DFT code (14 atoms): 182 s on 8 vCPUs (Intel Xeon)."]}